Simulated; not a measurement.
{"material": "amorphous Si₆₁La₃₂Al₇ oxide", "family": "silicate, aluminate and oxynitride glasses", "design": {"Al": 7, "Mg": 0, "Sr": 0, "La": 32, "Y": 0, "Sc": 0, "Ta": 0, "Ti": 0, "nitrogen": 0}, "nominal_atomic_percent": {"Si": 21.75, "La": 11.41, "Al": 2.5, "O": 64.35}, "method": "One small cell of this glass, which a learned potential quenched from the melt. r²SCAN in the DFT code relaxed the atoms without spin, in a cell whose volume the potential had set, and HSE06 was run on the result. A gap lies between a cell's highest filled and lowest empty levels at Γ, so tail and defect states count. The formation energy is from the elements' crystals and O₂ and N₂ molecules, with no correction. The quench is many orders of magnitude faster than any real melt's, and the glass has no hydrogen or pores, so a deposited film may be denser or lighter. This composition may crystallise or unmix when it is really melted.", "check_against_measurements": "None of these values has been checked against measurements.", "atoms_in_the_cell": {"Al": 2, "La": 10, "O": 52, "Si": 17}, "shows_crystalline_order": false, "formation_energy_ev_per_atom": -3.228, "r2scan_gap_ev": 4.153, "hse06_gap_ev": 5.484, "relaxation": {"converged": true, "steps": 14, "energy_change_ev": -0.341, "largest_force_left_ev_per_angstrom": 0.043}, "structure_from_the_learned_potential": {"cubic_cell_side_angstrom": 10.628, "positions_angstrom": {"Al": [[6.567, 7.064, 10.12], [1.377, 10.215, 4.84]], "La": [[2.409, 5.059, 2.778], [0.046, 10.139, 1.399], [1.457, 2.817, 9.847], [6.47, 10.079, 1.989], [1.199, 7.312, 6.335], [3.127, 1.429, 2.396], [5.9, 2.4, 9.878], [9.072, 1.296, 8.068], [8.907, 4.952, 8.973], [1.415, 6.899, 10.002]], "O": [[7.89, 2.943, 9.109], [6.745, 5.337, 0.16], [8.359, 7.238, 10.002], [10.382, 3.466, 7.448], [8.447, 9.346, 8.294], [1.93, 0.38, 6.27], [10.078, 7.155, 8.085], [9.519, 2.217, 2.83], [7.846, 8.687, 5.12], [4.697, 0.461, 0.409], [2.572, 5.893, 8.106], [6.168, 6.771, 5.894], [9.733, 7.146, 4.053], [6.192, 3.298, 4.885], [3.458, 8.753, 10.477], [7.623, 1.258, 1.095], [6.686, 0.587, 8.631], [6.343, 6.282, 8.497], [4.709, 4.809, 6.952], [8.295, 5.961, 2.274], [2.358, 3.471, 6.974], [6.399, 3.918, 2.347], [0.511, 2.846, 4.902], [1.696, 8.911, 7.916], [0.747, 0.813, 8.533], [0.953, 5.216, 5.645], [2.569, 8.884, 4.791], [2.124, 0.33, 0.433], [10.457, 9.362, 5.077], [3.293, 0.205, 8.699], [0.392, 4.864, 9.929], [3.78, 3.599, 9.133], [4.01, 3.452, 3.427], [10.107, 1.616, 0.342], [10.409, 8.854, 10.094], [5.544, 1.417, 3.039], [3.842, 8.829, 2.418], [2.194, 3.173, 1.366], [8.604, 3.775, 0.95], [6.104, 9.208, 6.975], [1.369, 0.258, 3.248], [6.258, 8.799, 9.644], [5.301, 8.782, 4.469], [7.341, 4.594, 6.796], [8.823, 9.435, 2.84], [10.514, 4.718, 3.058], [3.181, 6.523, 1.037], [8.71, 3.988, 4.665], [8.044, 1.974, 6.218], [5.665, 7.614, 1.049], [0.316, 6.876, 1.722], [3.578, 6.659, 4.006]], "Si": [[7.578, 3.387, 5.676], [9.972, 3.385, 3.882], [6.774, 9.636, 8.401], [3.368, 4.498, 7.824], [9.857, 6.219, 2.693], [8.924, 2.212, 1.271], [1.886, 10.521, 7.812], [4.083, 7.841, 1.088], [9.209, 8.702, 4.248], [0.869, 3.741, 6.297], [6.368, 8.346, 5.652], [5.566, 3.012, 3.445], [6.084, 5.646, 7.063], [3.429, 10.391, 10.266], [7.446, 4.812, 1.492], [9.317, 8.19, 9.1], [3.806, 8.229, 3.985]]}}, "structure_relaxed_by_dft": {"cubic_cell_side_angstrom": 10.628, "positions_angstrom": {"Al": [[6.53, 6.96, 10.088], [1.217, 10.296, 4.912]], "La": [[2.514, 5.094, 2.507], [0.058, 10.381, 1.271], [1.54, 2.744, 9.759], [6.612, 10.202, 2.081], [1.176, 7.223, 6.285], [3.134, 1.44, 2.501], [5.873, 2.438, 9.647], [9.073, 1.139, 8.134], [9.161, 4.896, 8.724], [1.531, 6.969, 9.889]], "O": [[7.875, 2.913, 9.052], [6.432, 5.514, 0.533], [8.307, 7.128, 10.035], [10.574, 3.011, 7.691], [8.399, 9.256, 8.417], [1.706, 0.405, 6.412], [10.125, 7.171, 8.207], [9.67, 2.375, 2.693], [7.704, 8.589, 4.711], [4.75, 0.536, 0.407], [2.633, 5.998, 7.914], [6.344, 6.804, 6.112], [9.93, 7.283, 3.942], [6.158, 3.077, 4.992], [3.42, 8.86, 10.54], [7.78, 1.282, 1.115], [6.627, 0.435, 8.741], [6.44, 5.831, 8.634], [4.751, 4.825, 6.808], [8.427, 6.006, 2.287], [2.332, 3.673, 6.717], [6.605, 3.905, 2.548], [0.458, 2.931, 4.965], [1.757, 8.797, 7.927], [0.664, 0.507, 8.794], [0.141, 5.182, 6.331], [2.446, 9.009, 4.86], [2.194, 0.445, 0.517], [10.279, 9.454, 5.172], [3.236, 0.247, 8.74], [0.569, 4.876, 9.814], [3.739, 3.65, 8.939], [4.099, 3.512, 3.363], [10.104, 1.852, 0.179], [10.342, 8.781, 10.26], [5.576, 1.423, 3.034], [3.688, 8.75, 2.505], [2.26, 3.149, 1.332], [8.525, 3.912, 0.838], [6.315, 9.399, 6.749], [1.265, 0.325, 3.302], [5.996, 8.41, 9.181], [5.109, 8.561, 4.566], [7.403, 4.495, 6.724], [8.963, 9.534, 2.74], [0.017, 4.81, 3.202], [3.441, 6.553, 0.922], [8.617, 3.927, 4.532], [8.224, 1.932, 6.199], [5.758, 8.044, 1.04], [0.505, 6.734, 1.639], [3.127, 6.662, 4.217]], "Si": [[7.618, 3.275, 5.641], [9.993, 3.454, 3.875], [6.722, 9.514, 8.321], [3.371, 4.575, 7.642], [10.0, 6.254, 2.653], [8.964, 2.388, 1.184], [1.809, 10.416, 7.911], [4.149, 7.982, 1.109], [9.223, 8.762, 4.145], [0.719, 3.688, 6.435], [6.36, 8.31, 5.575], [5.622, 3.004, 3.484], [6.172, 5.529, 7.096], [3.462, 10.482, 10.309], [7.441, 4.908, 1.585], [9.29, 8.124, 9.229], [3.581, 8.189, 4.07]]}}, "run_times": ["a learned potential's quench at 7 K/ps in LAMMPS, 4 melts to a run, 4 runs (401 atoms): 3,905 to 4,040 s each on 4 vCPUs (AMD EPYC).", "a learned potential's quench of 6 small cells in LAMMPS (81 atoms): 223 s on 4 vCPUs (AMD EPYC).", "r²SCAN relaxation, 6 runs (79 to 84 atoms): 51 to 124 s each on 16 vCPUs (AMD EPYC, Intel Xeon).", "r²SCAN single point, 6 runs (79 to 84 atoms): 5 to 14 s each on 16 vCPUs (AMD EPYC, Intel Xeon).", "HSE06 single point, 6 runs (79 to 84 atoms): 13 to 23 s each on 16 vCPUs (AMD EPYC)."]}